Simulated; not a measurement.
{"material": "F-43m ZnTe(110) on P6₃/mmc BaAgP(10-12)", "family": "junctions of semiconductors and insulators", "design": {"substrate": "BaAgP", "film": "ZnTe", "fit": 1}, "method": "One abrupt interface between two stoichiometric slabs in vacuum, at 0 K, with the film strained to the substrate. Indices are on the axes of each space group's standard setting. Each crystal was relaxed beforehand in r²SCAN+rVV10 in VASP. The learned potential PET-MAD ranked its faces and endings, and with D3 chose the arrangement, and but for magnetic metals and some other magnets set the film's thinning and inner displacements and each slab's far face, which DFT holds as they are. r²SCAN+rVV10 in our DFT code (PAW, 480 eV, dipole correction) relaxed up to 6 Å on each side of the interface, and the same atoms of each slab alone, for up to three pairs of endings. The values are those of the pair with the highest work of separation less the cost of its two cuts, which is the potential's less what the bare slabs gain in DFT. Band edges are those of the unstrained bulk crystals in HSE06, plus any spin–orbit shift from r²SCAN in VASP, lined up by the atoms' potentials in each slab's middle, and followed to the interface along any field there.", "check_against_measurements": {"summary": "The valence offsets were compared with published measurements on 103 pairs, whatever face was measured, and the conduction offsets on 40, many of them derived from measured gaps. They were 0.91 and 0.93 eV off (root mean square). Half of the valence offsets were within 0.38 eV, but 19 missed by over 1 eV, and the worst by 3.9 eV. Sorted afterwards, those with a face that is said to be made neutral by a partly filled plane, or with a warning of a field, did no better than predicting no change, and those with a gap of over 6 eV were about 1.2 eV off. The work and the dipole are unchecked. About a fifth of the library was added after this comparison: most of its magnets, ordered alloys and semimetals, every crystal of over 24 atoms, and those with Pr, Nd or a noble gas.", "properties": {"valence offset": {"bar": "missed, with a mean error in a change of 0.92 eV, against a bar of 0.35 and 1.76 for predicting no change", "least_change_taken_as_resolved": "0.95 eV"}, "conduction offset": {"bar": "missed, with a mean error in a change of 0.70 eV, against a bar of 0.35 and 1.42 for predicting no change", "least_change_taken_as_resolved": "0.95 eV"}}}, "known_limit": "Our DFT code often warns that a k-mesh, which is shifted off Γ, lacks the crystal's symmetry. For 107 bulk crystals with that warning, the HSE06 gaps were within 0.1 eV of VASP's. Its effect on the slabs is untested.", "warnings": ["Nothing tests how far the two crystals would react in time, or whether this interface could be grown. Other faces, endings or oxygen contents can give very different values."], "substrate": {"formula": "BaAgP", "space_group": "P6_3/mmc", "lattice_lengths_A": [4.484, 4.484, 8.865], "face": "(10-12)", "cells_in_the_ending": 1, "outer_planes_before_relaxing": "AgP, Ba₂ at 0.5 Å, AgP at 1.0 Å, AgP at 2.9 Å", "on_the_relaxed_bare_face": "each element's outermost atom lies at a depth of 0.0 Å for Ag, 0.0 Å for Ba and 0.1 Å for P", "hse06_gap_eV": 0.73, "r2scan_rvv10_gap_without_spin_orbit_coupling_eV": 0.39, "spin_orbit_coupling_included": true, "bare_ionisation_energy_eV": 3.18, "bare_electron_affinity_eV": 2.44}, "film": {"formula": "ZnTe", "space_group": "F-43m", "lattice_lengths_A": [6.085, 6.085, 6.085], "face": "(110)", "cells_in_the_ending": 1, "outer_planes_before_relaxing": "ZnTe, ZnTe at 2.2 Å", "on_the_relaxed_bare_face": "each element's outermost atom lies at a depth of 0.0 Å for Te and 0.7 Å for Zn", "note": "The lattice lengths are the unstrained crystal's, and the bare levels the strained film's.", "hse06_gap_eV": 2.03, "r2scan_rvv10_gap_without_spin_orbit_coupling_eV": 1.83, "spin_orbit_coupling_included": true, "bare_ionisation_energy_eV": 5.37, "bare_electron_affinity_eV": 3.34}, "fit": "2 cells of ZnTe(110) on 1 of BaAgP(10-12), with [1-10] along [1-210], in 52.8 Å² and 84 atoms; the film is strained by +4.2% and −3.2% in the plane and +0.5% along its normal", "values": {"valence_offset_eV": -0.4, "conduction_offset_eV": 0.9, "work_of_separation_J_per_m2": 0.96, "shortest_distance_across_A": 2.33, "interface_dipole_eV": 1.8, "alignment": "straddling (type I), with the lower conduction edge in BaAgP and the higher valence edge in BaAgP"}, "standard_errors": {}, "definitions": {"valence_offset_eV": "The film's valence edge less the substrate's.", "conduction_offset_eV": "The film's conduction edge less the substrate's.", "work_of_separation_J_per_m2": "The energy to part the interface into two relaxed slabs, with the film still strained.", "shortest_distance_across_A": "The shortest distance between an atom of the substrate and one of the film.", "interface_dipole_eV": "How far joining raises the film's levels against the substrate's, from where a common vacuum level puts them."}, "search": ["the learned potential PET-MAD, with D3's dispersion, relaxed 32 placings, and has a work of separation of 1.03 J/m² for this one", "BaAgP ends, before relaxing and in one cell of its face, in AgP, Ba₂ at 0.5 Å, AgP at 1.0 Å, AgP at 2.9 Å", "ZnTe ends, before relaxing and in one cell of its face, in ZnTe, ZnTe at 2.2 Å"], "other_endings": [], "bonding": "shortest distance across 2.33 Å (Zn–P, the film's atom first); contacts within 1.17 times their covalent radii and 0.7 Å of both atoms' shortest: Zn–P 3.8 per nm² at 2.33–2.67 Å, Zn–Ag 3.8 per nm² at 2.89–2.90 Å, Te–Ag 1.9 per nm² at 3.08 Å, Te–Ba 5.7 per nm² at 3.25–3.49 Å", "structure": {"cell_A": [[4.484, 0.0, 0.0], [0.0, 11.785, 0.0], [0.0, 0.0, 53.76]], "symbols": "Ag P Ba Ba Ag P Ag P Ba Ba Ag P Ag P Ba Ba Ag P Ag P Ba Ba Ag P Ag P Ba Ba Ag P Ag P Ba Ba Ag P Ag P Ba Ba Ag P Ag P Ba Ba Ag P Zn Te Zn Te Zn Te Zn Te Zn Te Zn Te Zn Te Zn Te Zn Te Zn Te Zn Te Zn Te Zn Te Zn Te Zn Te Zn Te Zn Te Zn Te", "substrate_atoms": 48, "positions_from_the_learned_potential_A": [[2.24, 2.5, 6.58], [0.0, 8.08, 6.56], [2.24, 5.83, 6.59], [4.48, 11.4, 6.87], [2.25, 9.01, 7.23], [0.0, 3.05, 7.23], [0.0, 4.91, 9.13], [2.24, 10.85, 9.17], [4.48, 8.24, 9.74], [2.24, 2.37, 9.79], [0.0, 11.63, 10.21], [2.24, 5.68, 10.17], [2.24, 7.4, 12.16], [4.48, 1.51, 12.16], [2.24, 10.78, 12.64], [0.0, 4.88, 12.64], [2.24, 2.36, 13.13], [0.0, 8.26, 13.13], [4.48, 9.96, 15.08], [2.24, 4.07, 15.08], [0.0, 1.55, 15.56], [2.24, 7.44, 15.56], [0.0, 4.92, 16.05], [2.24, 10.82, 16.05], [2.24, 0.74, 18.0], [4.48, 6.63, 18.0], [2.24, 4.11, 18.48], [0.0, 10.0, 18.48], [2.24, 7.48, 18.97], [0.0, 1.59, 18.97], [4.48, 3.3, 20.92], [2.24, 9.19, 20.92], [0.0, 6.67, 21.4], [2.24, 0.78, 21.4], [0.0, 10.04, 21.89], [2.24, 4.15, 21.89], [2.25, 5.82, 23.84], [0.0, 0.04, 23.82], [2.24, 9.18, 24.27], [4.48, 3.35, 24.36], [2.24, 0.79, 24.83], [0.0, 6.65, 24.77], [0.01, 8.34, 26.7], [2.25, 2.68, 26.86], [0.01, 11.6, 27.19], [2.25, 5.93, 27.28], [0.01, 3.14, 27.83], [2.25, 9.36, 27.38], [2.26, 2.0, 46.5], [0.02, 6.75, 47.2], [0.02, 5.43, 44.93], [2.26, 3.98, 44.83], [2.26, 8.35, 42.67], [0.02, 6.91, 42.72], [0.02, 5.42, 40.54], [2.26, 3.98, 40.54], [2.26, 2.47, 38.38], [0.02, 6.92, 38.38], [0.02, 5.42, 36.22], [2.26, 3.98, 36.22], [2.26, 2.55, 33.98], [0.02, 6.91, 34.06], [0.02, 5.43, 31.88], [2.26, 4.02, 31.74], [2.26, 2.43, 29.52], [0.01, 6.93, 29.72], [2.26, 7.89, 46.5], [0.02, 0.86, 47.2], [0.02, 11.32, 44.93], [2.26, 9.87, 44.83], [2.26, 2.46, 42.67], [0.02, 1.01, 42.72], [0.02, 11.31, 40.54], [2.26, 9.87, 40.54], [2.26, 8.36, 38.38], [0.02, 1.03, 38.38], [0.02, 11.31, 36.22], [2.26, 9.87, 36.22], [2.26, 8.33, 34.08], [0.02, 1.11, 34.15], [0.02, 11.22, 32.17], [2.26, 9.85, 31.9], [2.25, 8.57, 29.59], [0.02, 1.12, 30.16]], "relaxed_positions_A": [[2.24, 2.5, 6.58], [0.0, 8.08, 6.56], [2.24, 5.83, 6.59], [4.48, 11.4, 6.87], [2.25, 9.01, 7.23], [0.0, 3.05, 7.23], [0.0, 4.91, 9.13], [2.24, 10.85, 9.17], [4.48, 8.24, 9.74], [2.24, 2.37, 9.79], [0.0, 11.63, 10.21], [2.24, 5.68, 10.17], [2.24, 7.4, 12.16], [4.48, 1.51, 12.16], [2.24, 10.78, 12.64], [0.0, 4.88, 12.64], [2.24, 2.36, 13.13], [0.0, 8.26, 13.13], [4.48, 9.96, 15.08], [2.24, 4.07, 15.08], [0.0, 1.55, 15.56], [2.24, 7.44, 15.56], [0.0, 4.92, 16.05], [2.24, 10.82, 16.05], [2.24, 0.74, 18.0], [4.48, 6.63, 18.0], [2.24, 4.11, 18.48], [0.0, 10.0, 18.48], [2.24, 7.48, 18.97], [0.0, 1.59, 18.97], [4.48, 3.3, 20.92], [2.24, 9.19, 20.92], [0.0, 6.67, 21.4], [2.24, 0.78, 21.4], [0.0, 10.04, 21.89], [2.24, 4.15, 21.89], [2.24, 5.82, 23.85], [0.0, 0.03, 23.83], [2.24, 9.17, 24.28], [4.49, 3.35, 24.35], [2.24, 0.78, 24.84], [0.0, 6.64, 24.77], [0.01, 8.33, 26.69], [2.25, 2.68, 26.85], [0.0, 11.57, 27.22], [2.25, 5.93, 27.26], [0.01, 3.1, 27.82], [2.25, 9.36, 27.39], [2.25, 1.99, 46.53], [0.01, 6.74, 47.22], [0.02, 5.42, 44.95], [2.26, 3.97, 44.86], [2.26, 8.34, 42.7], [0.02, 6.9, 42.74], [0.02, 5.41, 40.56], [2.26, 3.97, 40.56], [2.26, 2.46, 38.4], [0.02, 6.92, 38.4], [0.02, 5.41, 36.24], [2.26, 3.97, 36.24], [2.26, 2.55, 33.98], [0.02, 6.9, 34.08], [0.02, 5.43, 31.89], [2.26, 4.02, 31.75], [2.25, 2.4, 29.51], [0.01, 6.94, 29.74], [2.25, 7.89, 46.53], [0.01, 0.85, 47.22], [0.02, 11.31, 44.95], [2.26, 9.87, 44.86], [2.26, 2.45, 42.7], [0.02, 1.01, 42.74], [0.02, 11.3, 40.56], [2.26, 9.86, 40.56], [2.26, 8.36, 38.4], [0.02, 1.03, 38.4], [0.02, 11.3, 36.24], [2.26, 9.86, 36.24], [2.26, 8.32, 34.09], [0.02, 1.1, 34.17], [0.02, 11.22, 32.19], [2.26, 9.84, 31.93], [2.25, 8.6, 29.59], [0.01, 1.12, 30.19]], "largest_force_eV_per_A": 0.019}, "run_times": ["structure search with the learned potential PET-MAD and D3 (84 atoms): 190 s on 16 vCPUs (AMD EPYC).", "r²SCAN+rVV10 potentials and edges of a bulk crystal in our DFT code, 2 runs (2 to 6 atoms): 4 to 8 s each on 16 vCPUs (AMD EPYC).", "HSE06 band edges of a bulk crystal in our DFT code, 2 runs (2 to 6 atoms): 8 to 26 s each on 16 vCPUs (AMD EPYC, Intel Xeon).", "r²SCAN+rVV10 relaxation of a slab in our DFT code, 3 runs (36 to 84 atoms): 34 to 136 s each on 16 vCPUs (AMD EPYC).", "r²SCAN+rVV10 single point of a slab in our DFT code, 3 runs (36 to 84 atoms): 18 to 84 s each on 16 vCPUs (AMD EPYC, Intel Xeon)."]}